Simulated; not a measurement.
{"material": "Pm-3m Ni₃Ge(100) on P2₁/c TaON(100)", "family": "metals on semiconductors and insulators", "design": {"substrate": "TaON", "film": "Ni3Ge", "fit": 1}, "method": "One abrupt interface between two stoichiometric slabs in vacuum, at 0 K, with the film strained to the substrate. Indices are on the axes of each space group's standard setting. Each crystal was relaxed beforehand in r²SCAN+rVV10 in VASP. The learned potential PET-MAD ranked its faces and endings, and with D3 chose the arrangement, and but for magnetic metals and some other magnets set the film's thinning and inner displacements and each slab's far face, which DFT holds as they are. r²SCAN+rVV10 in our DFT code (PAW, 480 eV, dipole correction) relaxed up to 6 Å on each side of the interface, and the same atoms of each slab alone, for up to three pairs of endings. The values are those of the pair with the highest work of separation less the cost of its two cuts, which is the potential's less what the bare slabs gain in DFT. Band edges are those of the unstrained bulk crystals in HSE06, plus any spin–orbit shift from r²SCAN in VASP, lined up by the atoms' potentials in each slab's middle, and followed to the interface along any field there.", "check_against_measurements": {"summary": "The barriers were compared with published measurements on 249 pairs, whatever face was measured and with a pair's two barriers related by its measured gap, and were 0.45 eV off for electrons and 0.53 for holes (root mean square), with the largest misses on wide gaps. Their differences between two substrates under one metal beat predicting none, though for electrons only narrowly without the gaps of over 5 eV, but those between two metals on one substrate didn't: they were 0.44 eV off against 0.38, though 70% of those measured at 0.2 eV or more had the right sign. The works were compared with those of 62 pairs, mostly from liquid drops on ceramics or glass and then raised by 28% (the median by which the solid metals' calculated surface energies exceed their liquids' measured surface tensions), and were 0.76 J/m² too high on average, most of all on nitrides, SiC and diamond, and their differences were worse than predicting none (1.04 against 0.54 J/m²). The dipole is unchecked. Where two metals' barriers were calculated to differ by 0.65 eV or more, the measured difference was typically a third of that, so a ranking of metals is the calculation's, and may not hold in real contacts. The 25 electron barriers that were calculated at 0.6 eV or less, with 1.5 eV or more for holes, were 0.5 eV too low on average. About a fifth of the library was added after this comparison: most of its magnets, ordered alloys and semimetals, every crystal of over 24 atoms, and those with Pr, Nd or a noble gas. Eleven electron barriers with those metals, seven of them Cr's, were then 0.77 eV off, or 0.43 without Cr on BN, which was 2.2 eV too low. Three more were stopped unfinished.", "properties": {"electron barrier": {"bar": "missed, with an error in a change of substrate of 0.63 eV, against a bar of 0.40 and 1.31 for predicting no change", "least_change_taken_as_resolved": "0.65 eV"}, "hole barrier": {"bar": "missed, with an error in a change of substrate of 0.80 eV, against a bar of 0.40 and 1.71 for predicting no change", "least_change_taken_as_resolved": "0.8 eV"}}, "failed": {"a barrier's change between two metals on one substrate": "an error of 0.44 eV, against a bar of 0.40 and 0.38 for predicting no change", "work of separation": "an error in a change of 1.04 J/m², against a bar of 0.45 and 0.54 for predicting no change"}}, "known_limit": "Against measurements of liquid metals on crystals with a gap, this method's works of separation did worse than predicting no change. They are those of ideal, clean faces, and can be many times the measured ones, above all on diamond, SiC and nitrides.", "warnings": ["Nothing tests how far the two crystals would react in time, or whether this interface could be grown. Other faces, endings or oxygen contents can give very different values."], "substrate": {"formula": "TaON", "space_group": "P2_1/c", "lattice_lengths_A": [4.957, 5.031, 5.174], "face": "(100)", "cells_in_the_ending": 1, "outer_planes_before_relaxing": "O₂, Ta₂ at 1.1 Å, N₂ at 1.9 Å, N₂ at 2.4 Å", "on_the_relaxed_bare_face": "each element's outermost atom lies at a depth of 0.0 Å for O, 1.1 Å for Ta and 1.7 Å for N", "hse06_gap_eV": 3.08, "r2scan_rvv10_gap_without_spin_orbit_coupling_eV": 2.31, "spin_orbit_coupling_included": true, "bare_ionisation_energy_eV": 7.83, "bare_electron_affinity_eV": 4.76}, "film": {"formula": "Ni3Ge", "space_group": "Pm-3m", "lattice_lengths_A": [3.523, 3.523, 3.523], "face": "(100)", "cells_in_the_ending": 1, "outer_planes_before_relaxing": "Ni₂, NiGe at 1.8 Å", "on_the_relaxed_bare_face": "each element's outermost atom lies at a depth of 0.0 Å for Ni and 1.6 Å for Ge", "note": "The lattice lengths are the unstrained crystal's, and the bare levels the strained film's.", "bare_work_function_eV": 5.0}, "fit": "2 cells of Ni₃Ge(100) on 1 of TaON(100), with [01-1] along [010], in 26.0 Å² and 80 atoms; the film is strained by +3.8% and +1.0% in the plane and −2.4% along its normal", "values": {"electron_barrier_eV": 0.29, "hole_barrier_eV": 2.79, "work_of_separation_J_per_m2": 2.36, "shortest_distance_across_A": 1.9, "interface_dipole_eV": -0.04}, "standard_errors": {}, "definitions": {"electron_barrier_eV": "The substrate's conduction edge less the Fermi level.", "hole_barrier_eV": "The Fermi level less the substrate's valence edge.", "work_of_separation_J_per_m2": "The energy to part the interface into two relaxed slabs, with the film still strained.", "shortest_distance_across_A": "The shortest distance between an atom of the substrate and one of the film.", "interface_dipole_eV": "How far joining raises the film's levels against the substrate's, from where a common vacuum level puts them."}, "search": ["the learned potential PET-MAD, with D3's dispersion, relaxed 32 placings of 2 pairs of endings, and has a work of separation of 2.35 J/m² for this one", "TaON ends, before relaxing and in one cell of its face, in O₂, Ta₂ at 1.1 Å, N₂ at 1.9 Å, N₂ at 2.4 Å", "Ni₃Ge ends, before relaxing and in one cell of its face, in Ni₂, NiGe at 1.8 Å"], "other_endings": ["in the same DFT with Ni₃Ge ending in NiGe, Ni₂ at 1.8 Å, which ranks 1.00 J/m² behind: electron barrier 0.30 eV, hole barrier 2.78 eV, dipole −0.67 eV and work of separation 1.36 J/m², with a bare work function of 4.38 eV for Ni₃Ge and Ni–O nearest across (its joined cell's furthest atom, of Ge, moved 0.19 Å; less sure, for charge in r²SCAN's own bands)"], "bonding": "shortest distance across 1.90 Å (Ni–O, the film's atom first); contacts within 1.17 times their covalent radii and 0.7 Å of both atoms' shortest: Ni–O 15.4 per nm² at 1.90–1.95 Å", "structure": {"cell_A": [[5.031, 0.0, 0.0], [0.0, 5.174, 0.0], [0.0, 0.0, 46.08]], "symbols": "O O Ta Ta N N N N Ta Ta O O O O Ta Ta N N N N Ta Ta O O O O Ta Ta N N N N Ta Ta O O O O Ta Ta N N N N Ta Ta O O Ni Ge Ni Ni Ni Ge Ni Ni Ni Ge Ni Ni Ni Ge Ni Ni Ni Ge Ni Ni Ni Ge Ni Ni Ni Ge Ni Ni Ni Ge Ni Ni", "substrate_atoms": 48, "positions_from_the_learned_potential_A": [[1.17, 0.21, 6.9], [1.35, 2.8, 6.9], [0.36, 3.99, 8.05], [2.16, 1.4, 8.05], [3.77, 0.17, 8.64], [3.78, 2.76, 8.64], [1.29, 0.06, 9.39], [1.22, 2.64, 9.39], [4.75, 1.4, 10.01], [2.79, 3.99, 10.0], [4.15, 4.88, 11.13], [3.4, 2.29, 11.13], [0.86, 1.37, 11.79], [1.66, 3.96, 11.78], [0.22, 4.83, 12.89], [2.29, 2.24, 12.89], [3.74, 1.0, 13.62], [3.81, 3.58, 13.62], [1.29, 0.89, 14.18], [1.23, 3.47, 14.18], [4.81, 2.23, 14.91], [2.74, 4.81, 14.91], [4.17, 0.5, 16.03], [3.38, 3.08, 16.03], [0.86, 2.21, 16.65], [1.65, 4.8, 16.65], [0.22, 0.48, 17.78], [2.29, 3.06, 17.78], [3.74, 1.82, 18.51], [3.81, 4.41, 18.51], [1.29, 1.71, 19.07], [1.23, 4.3, 19.07], [4.81, 3.05, 19.8], [2.74, 0.46, 19.8], [4.18, 1.33, 20.94], [3.37, 3.92, 20.94], [0.87, 3.02, 21.58], [1.65, 0.44, 21.58], [0.25, 1.32, 22.67], [2.27, 3.91, 22.67], [3.73, 2.64, 23.36], [3.81, 0.06, 23.36], [1.25, 2.57, 24.04], [1.27, 5.15, 24.04], [4.77, 3.9, 24.63], [2.78, 1.32, 24.64], [3.84, 2.55, 25.86], [3.74, 5.11, 25.87], [3.8, 3.82, 39.18], [3.79, 1.23, 39.17], [0.02, 5.12, 37.51], [2.53, 5.12, 37.51], [3.79, 3.82, 35.8], [3.79, 1.23, 35.77], [0.02, 5.12, 34.09], [2.53, 5.12, 34.09], [3.79, 3.82, 32.37], [3.79, 1.24, 32.37], [0.02, 5.11, 30.66], [2.53, 5.11, 30.66], [3.8, 3.82, 28.98], [3.79, 1.24, 28.97], [0.04, 5.16, 27.27], [2.48, 5.15, 27.3], [1.28, 1.24, 39.18], [1.28, 3.82, 39.17], [2.53, 2.53, 37.51], [0.02, 2.53, 37.51], [1.28, 1.24, 35.8], [1.28, 3.82, 35.77], [2.53, 2.53, 34.09], [0.02, 2.53, 34.09], [1.28, 1.24, 32.37], [1.28, 3.82, 32.37], [2.53, 2.53, 30.66], [0.02, 2.53, 30.66], [1.27, 1.24, 28.96], [1.27, 3.82, 28.9], [2.52, 2.48, 27.28], [0.08, 2.49, 27.28]], "relaxed_positions_A": [[1.17, 0.21, 6.9], [1.35, 2.8, 6.9], [0.36, 3.99, 8.05], [2.16, 1.4, 8.05], [3.77, 0.17, 8.64], [3.78, 2.76, 8.64], [1.29, 0.06, 9.39], [1.22, 2.64, 9.39], [4.75, 1.4, 10.01], [2.79, 3.99, 10.0], [4.15, 4.88, 11.13], [3.4, 2.29, 11.13], [0.86, 1.37, 11.79], [1.66, 3.96, 11.78], [0.22, 4.83, 12.89], [2.29, 2.24, 12.89], [3.74, 1.0, 13.62], [3.81, 3.58, 13.62], [1.29, 0.89, 14.18], [1.23, 3.47, 14.18], [4.81, 2.23, 14.91], [2.74, 4.81, 14.91], [4.17, 0.5, 16.03], [3.38, 3.08, 16.03], [0.86, 2.21, 16.65], [1.65, 4.8, 16.65], [0.22, 0.48, 17.78], [2.29, 3.06, 17.78], [3.74, 1.82, 18.51], [3.81, 4.41, 18.51], [1.29, 1.71, 19.07], [1.23, 4.3, 19.07], [4.81, 3.05, 19.8], [2.74, 0.46, 19.8], [4.17, 1.32, 20.92], [3.37, 3.91, 20.92], [0.87, 3.03, 21.55], [1.64, 0.44, 21.55], [0.24, 1.32, 22.67], [2.28, 3.9, 22.67], [3.73, 2.63, 23.33], [3.81, 0.05, 23.33], [1.25, 2.57, 24.03], [1.26, 5.16, 24.02], [4.77, 3.91, 24.62], [2.76, 1.32, 24.65], [3.86, 2.53, 25.84], [3.74, 5.09, 25.85], [3.8, 3.83, 39.17], [3.8, 1.24, 39.16], [0.03, 5.12, 37.5], [2.54, 5.12, 37.5], [3.8, 3.83, 35.79], [3.8, 1.24, 35.77], [0.03, 5.12, 34.08], [2.54, 5.12, 34.08], [3.8, 3.83, 32.36], [3.8, 1.24, 32.36], [0.03, 5.12, 30.65], [2.54, 5.12, 30.65], [3.79, 3.83, 28.95], [3.8, 1.24, 28.94], [0.06, 5.16, 27.25], [2.48, 5.17, 27.27], [1.29, 1.24, 39.17], [1.29, 3.83, 39.16], [2.54, 2.54, 37.5], [0.03, 2.54, 37.5], [1.29, 1.24, 35.79], [1.29, 3.83, 35.77], [2.54, 2.54, 34.08], [0.03, 2.54, 34.08], [1.29, 1.24, 32.36], [1.29, 3.83, 32.36], [2.54, 2.54, 30.65], [0.03, 2.54, 30.65], [1.28, 1.24, 28.96], [1.28, 3.83, 28.89], [2.52, 2.49, 27.25], [0.11, 2.49, 27.26]], "largest_force_eV_per_A": 0.042}, "run_times": ["structure search with the learned potential PET-MAD and D3 (80 atoms): 230 s on 16 vCPUs (AMD EPYC).", "r²SCAN+rVV10 potentials and edges of a bulk crystal in our DFT code (12 atoms): 6 s on 16 vCPUs (AMD EPYC).", "HSE06 band edges of a bulk crystal in our DFT code (12 atoms): 8 s on 16 vCPUs (AMD EPYC).", "r²SCAN+rVV10 relaxation of a slab in our DFT code, 5 runs (32 to 80 atoms): 42 to 324 s each on 16 vCPUs (AMD EPYC, Intel Xeon).", "r²SCAN+rVV10 single point of a slab in our DFT code, 5 runs (32 to 80 atoms): 30 to 297 s each on 16 vCPUs (AMD EPYC, Intel Xeon)."]}